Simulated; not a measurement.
{"property": "segregation of a dopant, solute or vacancy to a planar fault", "host": "W", "host_structure": "bcc", "fault": "top of the slip by 1/2[1 -1 1] on (1 1 0)", "guest": "P on a site of W", "series": ["Guests on sites of W at the top of the slip by 1/2[1 -1 1] on (1 1 0) in bcc W"], "definition": "A segregation energy is that of the cell with the guest at a site, less that with it at the reference, 10.2 Å from the fault's middle. A negative one means that the fault binds the guest. The crystal has slipped by 0.50 of the vector, where its energy is highest, so a negative one lowers the barrier to slip.", "method": "r²SCAN, with plane waves and PAW, in a fixed periodic cell of 120 sites, in which the faults lie 23 Å apart and the guest 9.0 Å from its images. The learned potential PET-MAD, which knows no charge, relaxed 15 starts, with the guest or its neighbours pushed off each site. r²SCAN relaxed every atom, from each ideal site, keeping each start's symmetry, with each atomic plane's centre held sideways. The plane waves faded out smoothly about a cutoff of 330 eV, with Gaussian smearing of 0.2 eV, and energies are taken to zero width. It was relaxed on 4×3×1 k-points, and its energy is on 7×6×2 (generalised). The DFT code's search for lower electronic states ran on each final structure, on the coarser mesh, and included magnetic ones. PBEsol and RPBE repeated the main sites as single points on r²SCAN's structures, at 330 and 330 eV. The structures were scaled by 0.995 for PBEsol and 1.009 for RPBE, which brings the pure host to that functional's own volume. There is no spin–orbit coupling, and no vibration or temperature. Neighbours are listed out to 3.35 Å, or to 1.22 times the nearest one's distance if that is more.", "known_errors": "These segregation energies haven't been checked against measurements. Wider or longer cells, or denser k-meshes, moved the energies of ten substitutional solutes in nonmagnetic elemental metals by 0.005 eV (5%) on average, and at most by 0.02. Larger cells weren't tried in compounds. A search with three times the starts and no symmetry changed one of 13 cases drawn at random, none of them an interstitial, by over 0.01 eV. That was Ni in TiN, by 0.06, which can leave its site in several directions. A metal's expansion is an estimate, corrected by the finer mesh's stress and a guessed stiffness, and can differ by 0.05 Å from its relaxed structure's.", "segregation_energy_on_the_site_nearest_the_fault's_middle_eV": {"r2SCAN": -1.295, "PBEsol": -1.133, "RPBE": -1.139}, "agreement": "The methods agree on the sign. They span 0.162, or 14% of their mean size.", "sites": [{"height_ang": -1.22, "segregation_energy_eV": {"r2SCAN": -1.295, "PBEsol": -1.133, "RPBE": -1.139}, "r2SCAN": {"without_the_guest": {"neighbours_ang": "6 W at 2.744, 2 W at 2.796, 4 W at 3.169", "bader_charge_e": 0.0}, "neighbours_ang": "1 W at 2.610, 1 W at 2.619, 1 W at 2.708, 1 W at 2.718, 1 W at 2.742, 1 W at 2.752, 1 W at 2.777, 1 W at 2.783, 2 W at 3.100, 1 W at 3.181, 1 W at 3.199", "move_off_the_site_ang": 0.11, "bader_charge_e": -0.98, "segregation_on_the_coarser_mesh_eV": -1.347}}, {"height_ang": -3.46, "segregation_energy_eV": {"r2SCAN": -0.014, "PBEsol": -0.005, "RPBE": -0.013}, "r2SCAN": {"without_the_guest": {"neighbours_ang": "2 W at 2.738, 6 W at 2.744, 2 W at 3.164, 4 W at 3.169", "bader_charge_e": 0.0}, "neighbours_ang": "1 W at 2.712, 1 W at 2.717, 1 W at 2.723, 1 W at 2.730, 2 W at 2.737, 1 W at 2.742, 1 W at 2.748, 2 W at 3.155, 1 W at 3.171, 2 W at 3.179, 1 W at 3.191", "move_off_the_site_ang": 0.01, "bader_charge_e": -0.94, "segregation_on_the_coarser_mesh_eV": -0.031}}, {"height_ang": -5.69, "segregation_energy_eV": {"r2SCAN": -0.002}, "r2SCAN": {"without_the_guest": {"neighbours_ang": "2 W at 2.738, 6 W at 2.744, 4 W at 3.166, 2 W at 3.169", "bader_charge_e": 0.0}, "neighbours_ang": "1 W at 2.716, 1 W at 2.722, 1 W at 2.729, 3 W at 2.740, 2 W at 2.745, 1 W at 3.151, 1 W at 3.157, 1 W at 3.165, 2 W at 3.173, 1 W at 3.185", "move_off_the_site_ang": 0.01, "bader_charge_e": -0.93, "segregation_on_the_coarser_mesh_eV": -0.015}}, {"height_ang": -7.93, "segregation_energy_eV": {"r2SCAN": 0.006}, "r2SCAN": {"without_the_guest": {"neighbours_ang": "8 W at 2.745, 6 W at 3.169", "bader_charge_e": 0.0}, "neighbours_ang": "1 W at 2.713, 1 W at 2.721, 1 W at 2.731, 2 W at 2.739, 2 W at 2.746, 1 W at 2.755, 2 W at 3.153, 2 W at 3.172, 1 W at 3.180, 1 W at 3.187", "move_off_the_site_ang": 0.02, "bader_charge_e": -0.93, "segregation_on_the_coarser_mesh_eV": -0.011}}, {"height_ang": -10.18, "role": "the reference", "stands_at_eV": 0.0, "r2SCAN": {"without_the_guest": {"neighbours_ang": "8 W at 2.744, 6 W at 3.169", "bader_charge_e": 0.0}, "neighbours_ang": "1 W at 2.714, 2 W at 2.726, 2 W at 2.739, 1 W at 2.743, 1 W at 2.751, 1 W at 2.756, 1 W at 3.148, 1 W at 3.156, 1 W at 3.167, 1 W at 3.175, 1 W at 3.182, 1 W at 3.191", "move_off_the_site_ang": 0.02, "bader_charge_e": -0.93}}], "change_in_the_fault's_energy_for_each_percent_of_those_sites_mJ_per_m2": {"about": "It's an estimate for dilute guests spread at random, with no segregation. One part sums the energies on the 6 atomic planes of W nearest the fault, and is uncertain by about 0.8, from the reference alone. The other is from the clean fault's energies in the DFT code under biaxial strains of ±2%, as each per cent changes the lattice by −0.082%, taken as alike along all axes.", "r2SCAN": -60.8, "its_parts": {"from_the_sites": -59.2, "from_the_lattice": -1.6}}, "relaxation_volume_at_the_reference_from_the_cell's_pressure_r2SCAN_ang3": -4.0, "clean_fault_r2SCAN": {"energy_mJ_per_m2": 1942, "expansion_along_the_normal_ang": 0.18, "volume_for_each_site_ang3": 16.04}, "perfect_crystal_r2SCAN": {"space_group": "Im-3m (229)", "unstrained_cell_to_which_the_indices_refer": {"a_ang": 3.169, "b_ang": 3.169, "c_ang": 3.169, "alpha": 90.0, "beta": 90.0, "gamma": 90.0}, "bulk_modulus_at_fixed_shape_and_sites_GPa": 319}, "structures_r2SCAN": {"about": "The atoms are those nearest the guest, in Å from it, with z along the fault's normal.", "cell_ang": [[7.318, -5.175, 0.0], [1.83, 10.35, 0.0], [0.457, -1.294, 22.59]], "at_a_height_of_-1.22_ang": ["P 0.000 0.000 0.000", "W 0.893 1.281 -2.091", "W -0.904 -1.294 -2.090", "W 2.706 -0.018 0.101", "W -2.717 0.000 0.101", "W -0.917 2.582 0.108", "W 0.904 -2.597 0.108", "W 1.335 -0.045 2.435", "W -1.349 0.031 2.434", "W 1.830 -1.308 -2.131", "W -1.842 1.295 -2.133", "W 1.830 2.599 0.119", "W -1.843 -2.612 0.121", "W 0.466 2.630 2.568", "W -0.476 -2.645 2.570", "W -2.287 2.585 2.527", "W 2.278 -2.599 2.524", "W -0.005 -0.007 -4.349", "W 3.653 1.286 -2.119", "W -0.005 3.872 -2.122", "W -0.005 -3.885 -2.122", "W -3.663 -1.301 -2.119", "W 3.654 -2.594 0.089", "W 4.102 0.004 2.531", "W 3.196 2.584 2.551", "W -3.206 -2.598 2.553", "W -0.461 1.279 4.754", "W 0.451 -1.293 4.754"], "at_the_reference": ["P 0.000 0.000 0.000", "W 0.911 1.280 -2.212", "W -0.914 -1.305 -2.211", "W -0.917 2.568 0.017", "W 2.737 -0.016 0.015", "W -2.740 -0.011 0.016", "W 0.912 1.279 2.249", "W 0.914 -2.595 0.016", "W -0.914 -1.303 2.249", "W -1.830 1.281 -2.218", "W 1.827 -1.306 -2.216", "W 1.834 2.582 0.018", "W -1.830 1.280 2.257", "W 1.827 -1.306 2.255", "W -1.836 -2.610 0.018", "W -0.002 -0.013 -4.452", "W -0.002 3.864 -2.212", "W 3.654 1.278 -2.213", "W -3.656 -1.302 -2.211", "W -0.003 3.864 2.251", "W 0.001 -3.888 -2.213", "W -3.660 2.574 0.017", "W 3.654 1.277 2.250", "W -3.656 -1.302 2.250", "W -0.002 -0.012 4.487", "W 0.001 -3.888 2.250"]}, "run_times": ["r²SCAN relaxation of the perfect crystal, in the DFT code (1 atoms): 11 s on 8 vCPUs (AMD EPYC).", "r²SCAN single points of the perfect crystal, in the DFT code (10 atoms): 65 s on 8 vCPUs (AMD EPYC).", "r²SCAN relaxations and single points along a slip, in the DFT code (10 atoms): 634 s on 16 vCPUs (AMD EPYC).", "a search of a guest's sites and forms on the learned potential PET-MAD (120 atoms): 96 s on 16 vCPUs (AMD EPYC).", "r²SCAN runs of the wide cell without a guest, in the DFT code, 2 runs (120 atoms): 435 to 864 s each on 16 vCPUs (AMD EPYC, AMD EPYC 9755).", "r²SCAN relaxation and single point of a guest at one site, in the DFT code, 5 runs (120 atoms): 1,740 to 3,862 s each on 16 vCPUs (Intel Xeon 6975P-C, Intel Xeon Platinum 8259CL).", "PBEsol search for the perfect crystal's volume, in the DFT code (1 atoms): 5 s on 8 vCPUs (AMD EPYC).", "PBEsol single points on r²SCAN's structures, in the DFT code, 3 runs (120 atoms): 748 to 929 s each on 16 vCPUs (AMD EPYC, Intel Xeon, Intel Xeon 6975P-C).", "RPBE search for the perfect crystal's volume, in the DFT code (1 atoms): 5 s on 8 vCPUs (AMD EPYC).", "RPBE single points on r²SCAN's structures, in the DFT code, 3 runs (120 atoms): 776 to 954 s each on 16 vCPUs (AMD EPYC, AMD EPYC 9755, Intel Xeon)."]}